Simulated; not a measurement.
{"formula": "Sc4BiP2", "space_group": "Cmcm", "property": "plasma frequency and Fermi velocity", "method": {"name": "r²SCAN", "program": "The DFT code and BoltzTraP2 26.3.1", "known_error": "In our tests on 28 metals, its plasma frequencies missed the measured ones by 13% in the median and were mostly too high, most of all in the magnets Fe and FeSn, at 1.7 and 2.6 times the measured."}, "notes": ["BoltzTraP2 interpolated the bands from 332 irreducible k-points. The sums over the Fermi surface are at 300 K, without spin–orbit coupling. The plasma frequency is Drude's, unscreened. All electrons are taken to have one mean free path λ, which isn't calculated. Correlations that make electrons heavier are left out."], "values": {"plasma_frequency_eV": 2.2, "rms_fermi_velocity_1e5_m_per_s": 2.56, "resistivity_times_mean_free_path_1e-16_ohm_m2": 27.8, "lowest_plasma_frequency_eV": 1.17, "highest_plasma_frequency_eV": 2.66, "resistivity_times_mean_free_path_along_best_axis_1e-16_ohm_m2": 19.0, "resistivity_times_mean_free_path_along_worst_axis_1e-16_ohm_m2": 88.5}, "structure": {"cell": {"a": 3.89, "b": 12.374, "c": 12.704}, "sites": [["Sc", "4a", 0, 0, 0], ["Sc", "4c", 0, 0.4275, 0.25], ["Sc", "8f", 0, 0.2601, 0.6153], ["Bi", "4c", 0, 0.1085, 0.25], ["P", "8f", 0, 0.3675, 0.0568]], "relaxed_in": "r²SCAN", "starting_structure": "a guess, made by putting other elements into another crystal's structure, and relaxing or resizing it with learned potentials"}, "ground_state": {"method": "r²SCAN", "program": "dft", "energy_above_hull_meV_per_atom": 9, "magnetic_order": "none"}, "notes_on_the_results": {"notes": ["The plasma frequency is 2.66 eV along a, 2.46 along b and 1.17 along c, with a root mean square of 2.20. On their own k-mesh, these sums have 0.62 states per eV and atom at the Fermi level.", "The resistivity times λ is 19.0 × 10⁻¹⁶ Ω m² along a, 22.7 along b and 88.5 along c, with a harmonic mean of 27.8."]}, "run_times": {"this_property": ["r²SCAN single point with band energies, 5 runs (14 atoms, 180 k-points): from 12 s (bands at 54 k-points) to 29 s (bands at 320 k-points) on 16 vCPUs (AMD EPYC), summing to 1.8 min.", "BoltzTraP2, band interpolation and Boltzmann transport, 3 runs (14 atoms): from 3 s (6 bands, 54 irreducible k-points) to 4 s (7 bands, 332 irreducible k-points) on 4 vCPUs (AMD EPYC), summing to 10 s.", "Together these used 30 vCPU-minutes."]}}